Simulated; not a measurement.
{"material": "amorphous Si₆₇Al₃₃ oxide", "family": "silicate, aluminate and oxynitride glasses", "design": {"Al": 33, "Mg": 0, "Sr": 0, "La": 0, "Y": 0, "Sc": 0, "Ta": 0, "Ti": 0, "nitrogen": 0}, "nominal_atomic_percent": {"Si": 23.63, "Al": 11.64, "O": 64.73}, "method": "One small cell of this glass, which a learned potential quenched from the melt. r²SCAN in the DFT code relaxed the atoms without spin, in a cell whose volume the potential had set, and HSE06 was run on the result. A gap lies between a cell's highest filled and lowest empty levels at Γ, so tail and defect states count. The formation energy is from the elements' crystals and O₂ and N₂ molecules, with no correction. The quench is many orders of magnitude faster than any real melt's, and the glass has no hydrogen or pores, so a deposited film may be denser or lighter. This composition may crystallise or unmix when it is really melted.", "check_against_measurements": "None of these values has been checked against measurements.", "atoms_in_the_cell": {"Al": 10, "O": 53, "Si": 19}, "shows_crystalline_order": false, "formation_energy_ev_per_atom": -2.95, "r2scan_gap_ev": 4.945, "hse06_gap_ev": 6.062, "relaxation": {"converged": true, "steps": 5, "energy_change_ev": -0.077, "largest_force_left_ev_per_angstrom": 0.011}, "structure_from_the_learned_potential": {"cubic_cell_side_angstrom": 10.506, "positions_angstrom": {"Al": [[5.94, 1.571, 3.454], [2.138, 5.245, 6.479], [8.65, 0.818, 3.619], [2.06, 8.28, 5.432], [0.442, 1.912, 2.896], [7.812, 2.132, 0.762], [0.262, 0.122, 5.674], [6.007, 6.871, 2.041], [5.214, 0.857, 0.365], [9.922, 3.754, 5.124]], "O": [[4.852, 5.871, 1.28], [3.614, 4.404, 6.847], [0.579, 7.572, 4.851], [2.976, 6.824, 6.04], [8.448, 3.697, 0.914], [7.174, 8.302, 9.068], [7.044, 4.7, 5.74], [9.562, 2.293, 4.133], [4.836, 2.451, 8.181], [4.803, 1.856, 1.883], [9.936, 0.62, 2.17], [9.018, 1.311, 10.338], [0.574, 8.484, 2.462], [9.379, 0.484, 6.644], [9.325, 4.022, 6.724], [6.4, 2.031, 10.094], [2.753, 9.267, 1.302], [4.676, 8.549, 5.412], [9.377, 5.087, 4.226], [1.562, 9.681, 6.233], [8.912, 9.317, 0.377], [8.016, 6.339, 7.484], [1.266, 5.482, 7.934], [3.118, 3.984, 1.689], [0.371, 3.416, 2.062], [5.621, 7.091, 7.176], [6.978, 1.092, 7.56], [3.573, 0.682, 10.316], [2.168, 1.411, 1.929], [2.872, 8.709, 3.776], [7.189, 7.528, 1.029], [0.248, 4.49, 10.193], [7.036, 5.677, 3.153], [1.305, 3.902, 5.379], [5.878, 3.301, 3.894], [9.771, 9.877, 4.317], [3.241, 2.705, 3.929], [7.163, 3.769, 8.19], [6.261, 9.986, 0.388], [2.796, 2.012, 6.57], [7.385, 0.655, 4.903], [4.88, 0.19, 3.826], [1.21, 1.336, 4.575], [8.787, 7.566, 3.49], [2.489, 6.646, 2.08], [5.028, 5.865, 4.754], [0.86, 0.042, 0.076], [9.561, 5.766, 1.739], [7.475, 9.048, 6.65], [5.292, 8.174, 2.907], [7.395, 1.381, 2.392], [2.655, 5.581, 10.205], [2.366, 3.294, 8.916]], "Si": [[3.309, 5.524, 1.174], [7.351, 8.813, 0.102], [1.592, 4.715, 9.314], [3.377, 2.544, 2.317], [7.939, 4.732, 7.092], [8.736, 5.983, 3.103], [7.8, 0.171, 6.458], [4.658, 6.988, 5.883], [4.562, 9.151, 3.899], [9.807, 0.142, 0.56], [7.113, 7.719, 7.581], [6.217, 4.77, 4.388], [10.152, 8.348, 3.807], [2.225, 2.496, 5.158], [3.434, 3.041, 7.695], [9.93, 4.294, 1.088], [2.151, 8.191, 2.335], [6.423, 2.348, 8.437], [2.335, 0.215, 0.694]]}}, "structure_relaxed_by_dft": {"cubic_cell_side_angstrom": 10.506, "positions_angstrom": {"Al": [[5.94, 1.559, 3.468], [2.131, 5.253, 6.491], [8.641, 0.815, 3.616], [2.059, 8.285, 5.444], [0.422, 1.923, 2.896], [7.816, 2.134, 0.753], [0.266, 0.103, 5.683], [5.999, 6.858, 2.028], [5.215, 0.839, 0.359], [9.894, 3.747, 5.129]], "O": [[4.859, 5.851, 1.246], [3.611, 4.416, 6.837], [0.592, 7.548, 4.864], [2.98, 6.831, 6.051], [8.448, 3.693, 0.947], [7.16, 8.313, 9.082], [7.048, 4.708, 5.757], [9.547, 2.285, 4.133], [4.842, 2.464, 8.161], [4.796, 1.849, 1.89], [9.917, 0.639, 2.166], [9.01, 1.307, 10.33], [0.584, 8.476, 2.469], [9.381, 0.479, 6.641], [9.329, 4.027, 6.738], [6.392, 2.022, 10.089], [2.764, 9.28, 1.302], [4.708, 8.53, 5.399], [9.36, 5.077, 4.219], [1.585, 9.69, 6.237], [8.909, 9.311, 0.401], [8.04, 6.349, 7.507], [1.244, 5.489, 7.931], [3.123, 3.98, 1.645], [0.369, 3.433, 2.081], [5.632, 7.068, 7.182], [6.987, 1.107, 7.554], [3.568, 0.688, 10.311], [2.16, 1.42, 1.92], [2.872, 8.706, 3.784], [7.198, 7.508, 1.031], [0.246, 4.47, 10.193], [7.034, 5.683, 3.155], [1.293, 3.905, 5.394], [5.895, 3.293, 3.918], [9.775, 9.857, 4.324], [3.223, 2.742, 3.91], [7.172, 3.777, 8.199], [6.258, 9.972, 0.417], [2.813, 2.018, 6.559], [7.373, 0.65, 4.904], [4.872, 0.179, 3.842], [1.209, 1.352, 4.579], [8.796, 7.559, 3.494], [2.507, 6.653, 2.061], [5.03, 5.864, 4.75], [0.85, 0.052, 0.068], [9.572, 5.775, 1.729], [7.477, 9.045, 6.662], [5.275, 8.18, 2.865], [7.381, 1.368, 2.388], [2.647, 5.59, 10.184], [2.368, 3.31, 8.895]], "Si": [[3.312, 5.53, 1.145], [7.356, 8.803, 0.119], [1.575, 4.718, 9.305], [3.369, 2.553, 2.298], [7.949, 4.748, 7.107], [8.741, 5.982, 3.095], [7.803, 0.17, 6.462], [4.671, 6.978, 5.893], [4.568, 9.132, 3.897], [9.796, 0.144, 0.554], [7.115, 7.718, 7.599], [6.227, 4.774, 4.406], [10.165, 8.334, 3.815], [2.218, 2.506, 5.154], [3.436, 3.055, 7.687], [9.93, 4.299, 1.088], [2.163, 8.196, 2.331], [6.431, 2.358, 8.431], [2.327, 0.217, 0.684]]}}, "run_times": ["a learned potential's quench at 7 K/ps in LAMMPS, 4 melts to a run, 4 runs (397 atoms): 6,862 to 6,905 s each on 4 vCPUs (AMD EPYC).", "a learned potential's quench of 6 small cells in LAMMPS (82 atoms): 236 s on 4 vCPUs (AMD EPYC).", "r²SCAN relaxation, 6 runs (77 to 82 atoms): 14 to 37 s each on 16 vCPUs (AMD EPYC, Intel Xeon).", "r²SCAN single point, 6 runs (77 to 82 atoms): 8 to 21 s each on 16 vCPUs (AMD EPYC, Intel Xeon).", "HSE06 single point, 6 runs (77 to 82 atoms): 16 to 22 s each on 16 vCPUs (AMD EPYC, Intel Xeon)."]}